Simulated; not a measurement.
{"property": "local vibrational modes of a defect", "host": "zinc-blende AlAs", "formula": "AlAs", "defect": "C on a site of As", "symbol": "C_As", "charge": "-1", "space_group_of_the_host": "F-43m", "series": ["Local modes of an atom on a site of As in zinc-blende AlAs", "Local modes of C_As in zinc-blende AlAs, by charge", "Local modes of C_As(-1) across hosts"], "method": "Every value is calculated by DFT, and not measured, in the plane-wave PAW program VASP 6.6.1, and is in the meta-GGA r²SCAN unless it's under another method's name. The cell has 64 sites, on the lattice of r²SCAN in our DFT code, with a shifted 2×2×2 k-mesh, a cutoff of 500 eV and the PAW files Al, As_GW and C_GW_new. Its charge has a uniform background, and its forces no correction for that. Each run began with a rough one in PBEsol, from neutral atoms, whose mismatch in charge can set off a BRMIX warning there. The form and spin that it starts from were the lowest at this charge in HSE06, in a search of many sites, shapes and spins in our DFT code, on an earlier build, in which this charge is stable for some Fermi levels. That leaves out states whose carrier spreads into the host's bands. Such a search misses a lower form in about 4% of cases. r²SCAN relaxed that start, and moved the light atom (C#1) by ±0.02 Å along three axes. The other force constants began as the perfect supercell's in r²SCAN, with guessed springs for new bonds. Those that a local mode needs were then calculated, by further moves along it, until at least 95% of it lay along calculated moves. That analysis is by our own code. To compare methods, r²SCAN, the screened hybrid HSE06 and the GGAs PBEsol and RPBE were each set to relax the defect in a cell of 64 sites with one k-point, and to move it there along the highest of those modes, up to three (only the highest of a degenerate set), allowing for a small change in their shape. All keep that one lattice. Each method's own would change its values. There is no dispersion term, spin–orbit coupling, temperature or zero-point expansion of the lattice.", "lab_check": "For modes of heavier atoms, r²SCAN passed a check against 45 measured lines in semiconductors, with none in an oxide. It found no mode for one. Its harmonic values of the rest were 2.0% off on average and 9% at worst, and its changes between defects in one host were 8% off, with the right sign in 269 of the 270 that were over 3%. HSE06 was about 2% off, and PBEsol and RPBE 3 to 4% too low. Over both H and heavier atoms, 45 isotope shifts were 4.6% off. Most of the measured lines were read in abstracts, reviews and tables, and no mode in a gap of the host's bands was among them.", "known_error": "No larger cell was tried in this host. In silicon, a cell of this size with this k-mesh mostly gave wavenumbers up to 3% lower than one of 216 sites, and another structure for H beside Pt or Ag. Harder PAW files at 950 eV changed 115 defects' modes by 0.5% on average and 7% at most. Moving every atom changed three defects' by at most 0.2%. A mode near a band's edge can count as local in one cell and not in another, and one can be missed if it's weakly localised, above all in a gap, or if it lies mostly on a displaced neighbour. Under 1,000 cm⁻¹ HSE06's values, which come from its forces, are now and then rough. ", "definitions": "A local mode here lies outside the perfect crystal's phonon bands (over 1% above their top, or in a gap and 2.5% clear of them), and has at least 30% of its kinetic energy on the light atoms and their neighbours. The defect's other atoms may have modes of their own, which are given apart, and only where they were calculated and lie over 2% above the bands. The point group is that of the atoms within about 3 Å of the defect, to 0.05 Å. Modes that it makes degenerate are given as one, at their mean, since the cell's shape and its k-points can split them, and can lower the point group too. Wavenumbers are harmonic unless they're called anharmonic, and are for each element's commonest isotope. Whether a mode shows in infrared absorption or Raman scattering isn't calculated. A light atom's force constants and own wavenumbers are with every other atom held, along its three principal axes, and aren't lines of a spectrum. Its quartiles are those of the wavenumbers among which its kinetic energy along that axis is shared once all atoms move. Inside the host's bands these are rough, since they rest mostly on the perfect crystal's force constants, and are no sharp lines. A small v is a vacancy.", "structure_in_r²SCAN": {"shape": "One C lies on a 4-fold site of As, with 4 Al at 2.03 Å.", "point_group": "Td", "atoms_Å": {"C#1": "0.000 0.000 0.000", "Al#2": "1.171 1.171 -1.172", "Al#3": "1.171 -1.172 1.171", "Al#4": "-1.171 -1.171 -1.171", "Al#5": "-1.172 1.171 1.171", "As#6": "-2.770 -2.770 -0.022", "As#7": "-0.022 2.770 2.770", "As#8": "-2.771 2.770 0.021", "As#9": "2.770 -2.771 0.021", "As#10": "-0.022 -2.770 -2.771"}, "largest_force_left_eV/Å": 0.004}, "electrons_in_r²SCAN": {"net_spin_μB": 0, "least_gap_within_one_spin_at_the_k_point_eV": 2.34, "energies_of_other_net_spins_above_it_unrelaxed_with_64_sites_and_one_k_point_eV": {"2 μB": 2.25}}, "top_of_the_host's_phonon_bands_in_r²SCAN": "404 cm⁻¹, from the force constants of a perfect cell of 216 sites. Those lack the long-range field of the longest longitudinal optical waves, which may lie higher, or in a gap. Without that field a gap among the optical bands can also close, and a mode in it then isn't listed.", "local_modes": [{"r²SCAN_wavenumber_cm⁻¹": 613, "degeneracy": 3, "split_in_this_cell_into_cm⁻¹": [613, 613, 613], "lies": "52% above the host's phonon bands", "shares_of_its_kinetic_energy": {"C#1": 0.83, "Al#2": 0.04, "Al#3": 0.04, "Al#4": 0.04, "Al#5": 0.04}, "isotopes_in_r²SCAN": [{"change": "¹³C in place of ¹²C at C#1", "wavenumber_cm⁻¹": 593, "shift_cm⁻¹": -19.9}], "by_method_with_64_sites_and_one_k_point_cm⁻¹": {"r²SCAN": 599, "HSE06": 609, "PBEsol": 608, "RPBE": 611}, "methods'_range_as_%_of_their_mean": 2.0}, {"r²SCAN_wavenumber_cm⁻¹": 310, "degeneracy": 3, "split_in_this_cell_into_cm⁻¹": [310, 310, 309], "lies": "in the gap between the host's phonon bands, from 217 to 329 cm⁻¹", "motion": "It's mostly a motion of other atoms, with under a tenth of its kinetic energy on C#1.", "shares_of_its_kinetic_energy": {"Al#5": 0.15, "Al#4": 0.14, "Al#2": 0.14, "Al#3": 0.13}, "by_method_with_64_sites_and_one_k_point_cm⁻¹": {"r²SCAN": 310, "HSE06": 312, "PBEsol": 305, "RPBE": 310}, "methods'_range_as_%_of_their_mean": 2.3}, {"r²SCAN_wavenumber_cm⁻¹": 287, "degeneracy": "unclear, as this cell splits it from a partner, or mixes it with another mode, or its partner was missed", "lies": "in the gap between the host's phonon bands, from 217 to 329 cm⁻¹", "motion": "It's mostly a motion of other atoms, with under a tenth of its kinetic energy on C#1.", "shares_of_its_kinetic_energy": {"Al#5": 0.28, "Al#4": 0.27, "Al#3": 0.12, "Al#2": 0.06, "As#7": 0.06, "As#10": 0.05}, "moves_for_a_longest_of_1": {"Al#2": "-0.05 0.37 0.30", "Al#3": "0.13 0.50 0.42", "Al#4": "0.81 -0.47 -0.33", "Al#5": "-0.81 -0.39 -0.43", "As#6": "-0.06 -0.08 0.06", "As#7": "0.15 0.16 0.16", "As#8": "0.08 -0.09 0.08", "As#9": "0.06 -0.09 -0.07", "As#10": "-0.14 0.15 0.16"}, "by_method_with_64_sites_and_one_k_point_cm⁻¹": {"r²SCAN": 288, "HSE06": 290, "PBEsol": 285, "RPBE": 291}, "methods'_range_as_%_of_their_mean": 2.0}, {"r²SCAN_wavenumber_cm⁻¹": 257, "degeneracy": 3, "split_in_this_cell_into_cm⁻¹": [258, 257, 256], "lies": "in the gap between the host's phonon bands, from 217 to 329 cm⁻¹", "motion": "It's mostly a motion of other atoms, with under a tenth of its kinetic energy on C#1.", "shares_of_its_kinetic_energy": {"Al#2": 0.13, "Al#3": 0.13, "Al#5": 0.13, "Al#4": 0.12, "C#1": 0.09, "As#10": 0.03, "As#6": 0.03, "As#8": 0.03, "As#9": 0.03, "As#7": 0.02}, "isotopes_in_r²SCAN": [{"change": "¹³C in place of ¹²C at C#1", "wavenumber_cm⁻¹": 256, "shift_cm⁻¹": -1.0}]}], "light_atoms_in_r²SCAN": [{"atom": "C#1", "neighbours_Å": {"Al#2": 2.029, "Al#3": 2.029, "Al#4": 2.029, "Al#5": 2.029}, "principal_axes": [{"axis": "0.54 -0.81 0.24", "force_constant_eV/Å²": 14.2, "own_wavenumber_cm⁻¹": 567, "quartiles_cm⁻¹": [610, 610, 610]}, {"axis": "0.55 0.13 -0.82", "force_constant_eV/Å²": 14.2, "own_wavenumber_cm⁻¹": 567, "quartiles_cm⁻¹": [610, 610, 610]}, {"axis": "-0.63 -0.58 -0.51", "force_constant_eV/Å²": 14.2, "own_wavenumber_cm⁻¹": 567, "quartiles_cm⁻¹": [610, 610, 610]}]}], "bonds_by_method_with_64_sites_and_one_k_point_Å": {"mean from C#1 to Al#2, Al#3, Al#4 and Al#5": {"r²SCAN": 2.028, "HSE06": 2.026, "PBEsol": 2.022, "RPBE": 2.023}}, "host_crystal": {"primitive_cell_Å": ["2.8394 -2.8394 0.0000", "-2.8394 0.0000 -2.8393", "2.8394 2.8394 0.0000"], "supercell_matrices": {"64 sites": [[-2, -4, -2], [-2, 0, 2], [-2, 0, -2]]}}, "run_times": ["r²SCAN relaxation, force constants and local modes, in VASP, in the small cell, on a 2×2×2 k-mesh (64 atoms): 3,701 s on 32 vCPUs (AMD EPYC).", "r²SCAN relaxation and displacements, in VASP, in the small cell (64 atoms): 511 s on 16 vCPUs (AMD EPYC).", "HSE06 relaxation and displacements, in VASP, in the small cell (64 atoms): 445 s on 32 vCPUs (Intel Xeon).", "PBEsol relaxation and displacements, in VASP, in the small cell (64 atoms): 223 s on 16 vCPUs (AMD EPYC).", "RPBE relaxation and displacements, in VASP, in the small cell (64 atoms): 262 s on 16 vCPUs (AMD EPYC).", "r²SCAN single point at another spin, in VASP, in the small cell (64 atoms): 110 s on 16 vCPUs (AMD EPYC)."]}